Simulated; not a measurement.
{"material": "Pm-3m HoMg(110) on Ia-3 Y₂O₃(110)", "family": "metals on semiconductors and insulators", "design": {"substrate": "Y2O3", "film": "HoMg", "fit": 1}, "method": "One abrupt interface between two stoichiometric slabs in vacuum, at 0 K, with the film strained to the substrate. Indices are on the axes of each space group's standard setting. Each crystal was relaxed beforehand in r²SCAN+rVV10 in VASP. The learned potential PET-MAD ranked its faces and endings, and with D3 chose the arrangement, and but for magnetic metals and some other magnets set the film's thinning and inner displacements and each slab's far face, which DFT holds as they are. r²SCAN+rVV10 in our DFT code (PAW, 480 eV, dipole correction) relaxed up to 6 Å on each side of the interface, and the same atoms of each slab alone, for up to three pairs of endings. The values are those of the pair with the highest work of separation less the cost of its two cuts, which is the potential's less what the bare slabs gain in DFT. Band edges are those of the unstrained bulk crystals in HSE06, plus any spin–orbit shift from r²SCAN in VASP, lined up by the atoms' potentials in each slab's middle, and followed to the interface along any field there.", "check_against_measurements": {"summary": "The barriers were compared with published measurements on 249 pairs, whatever face was measured and with a pair's two barriers related by its measured gap, and were 0.45 eV off for electrons and 0.53 for holes (root mean square), with the largest misses on wide gaps. Their differences between two substrates under one metal beat predicting none, though for electrons only narrowly without the gaps of over 5 eV, but those between two metals on one substrate didn't: they were 0.44 eV off against 0.38, though 70% of those measured at 0.2 eV or more had the right sign. The works were compared with those of 62 pairs, mostly from liquid drops on ceramics or glass and then raised by 28% (the median by which the solid metals' calculated surface energies exceed their liquids' measured surface tensions), and were 0.76 J/m² too high on average, most of all on nitrides, SiC and diamond, and their differences were worse than predicting none (1.04 against 0.54 J/m²). The dipole is unchecked. Where two metals' barriers were calculated to differ by 0.65 eV or more, the measured difference was typically a third of that, so a ranking of metals is the calculation's, and may not hold in real contacts. The 25 electron barriers that were calculated at 0.6 eV or less, with 1.5 eV or more for holes, were 0.5 eV too low on average. About a fifth of the library was added after this comparison: most of its magnets, ordered alloys and semimetals, every crystal of over 24 atoms, and those with Pr, Nd or a noble gas. Eleven electron barriers with those metals, seven of them Cr's, were then 0.77 eV off, or 0.43 without Cr on BN, which was 2.2 eV too low. Three more were stopped unfinished.", "properties": {"electron barrier": {"bar": "missed, with an error in a change of substrate of 0.63 eV, against a bar of 0.40 and 1.31 for predicting no change", "least_change_taken_as_resolved": "0.65 eV"}, "hole barrier": {"bar": "missed, with an error in a change of substrate of 0.80 eV, against a bar of 0.40 and 1.71 for predicting no change", "least_change_taken_as_resolved": "0.8 eV"}}, "failed": {"a barrier's change between two metals on one substrate": "an error of 0.44 eV, against a bar of 0.40 and 0.38 for predicting no change", "work of separation": "an error in a change of 1.04 J/m², against a bar of 0.45 and 0.54 for predicting no change"}}, "known_limit": "Against measurements of liquid metals on crystals with a gap, this method's works of separation did worse than predicting no change. They are those of ideal, clean faces, and can be many times the measured ones, above all on diamond, SiC and nitrides. Where our DFT code holds a lanthanide's 4f shell in the core, it uses pslibrary's PAW files with an added f projector. That projector was set by agreement with VASP, so a repeat in VASP isn't wholly independent.", "warnings": ["The 4f electrons of Ho are held in the core, as for a trivalent atom, by pslibrary's PAW files with an added f projector that was set by agreement with VASP.", "Only those faces of Y₂O₃ that have small cells were tried, so it may have one of lower energy.", "Nothing tests how far the two crystals would react in time, or whether this interface could be grown. Other faces, endings or oxygen contents can give very different values."], "caution": "Some of these results are doubtful; see the notes after them.", "substrate": {"formula": "Y2O3", "space_group": "Ia-3", "lattice_lengths_A": [10.585, 10.585, 10.585], "face": "(110)", "cells_in_the_ending": 1, "outer_planes_before_relaxing": "Y₃O₃, YO₃ at 0.4 Å, YO₃ at 1.9 Å, Y₃O₂ at 2.2 Å", "on_the_relaxed_bare_face": "each element's outermost atom lies at a depth of 0.0 Å for O and 0.1 Å for Y", "hse06_gap_eV": 5.68, "r2scan_rvv10_gap_without_spin_orbit_coupling_eV": 4.61, "spin_orbit_coupling_included": true, "bare_ionisation_energy_eV": 5.92, "bare_electron_affinity_eV": 0.25}, "film": {"formula": "HoMg", "space_group": "Pm-3m", "lattice_lengths_A": [3.764, 3.764, 3.764], "face": "(110)", "cells_in_the_ending": 1, "outer_planes_before_relaxing": "HoMg, HoMg at 2.7 Å", "on_the_relaxed_bare_face": "each element's outermost atom lies at a depth of 0.0 Å for Mg and 0.2 Å for Ho", "note": "The lattice lengths are the unstrained crystal's, and the bare levels the strained film's.", "bare_work_function_eV": 3.76}, "fit": "4 cells of HoMg(110) on 1 of Y₂O₃(110), with [1-1-2] along [1-1-1], in 79.2 Å² and 140 atoms; the film is strained by −0.6% and −0.6% in the plane and +0.3% along its normal", "values": {"electron_barrier_eV": 0.88, "hole_barrier_eV": 4.8, "work_of_separation_J_per_m2": 1.95, "shortest_distance_across_A": 2.14, "interface_dipole_eV": 2.64}, "standard_errors": {"work_of_separation_J_per_m2": 0.01, "electron_barrier_eV": 0.02, "hole_barrier_eV": 0.02, "interface_dipole_eV": 0.06}, "definitions": {"electron_barrier_eV": "The substrate's conduction edge less the Fermi level.", "hole_barrier_eV": "The Fermi level less the substrate's valence edge.", "work_of_separation_J_per_m2": "The energy to part the interface into two relaxed slabs, with the film still strained.", "shortest_distance_across_A": "The shortest distance between an atom of the substrate and one of the film.", "interface_dipole_eV": "How far joining raises the film's levels against the substrate's, from where a common vacuum level puts them.", "standard_errors": "Rough allowances for tied endings, a field in a slab, charge in r²SCAN's bands or a semimetal's gap on the k-mesh. They aren't statistical, and leave out the method's own error."}, "search": ["the learned potential PET-MAD, with D3's dispersion, relaxed 32 placings of 2 pairs of endings, and has a work of separation of 1.99 J/m² for this one", "Y₂O₃ ends, before relaxing and in one cell of its face, in Y₃O₃, YO₃ at 0.4 Å, YO₃ at 1.9 Å, Y₃O₂ at 2.2 Å", "HoMg ends, before relaxing and in one cell of its face, in HoMg, HoMg at 2.7 Å", "the potential has no spin, and was given Y in place of Ho"], "other_endings": ["in the same DFT with Y₂O₃ ending in YO₃, Y₃O₂ at 0.4 Å, O at 0.6 Å, Y₃O₃ at 2.1 Å, which ranks 0.01 J/m² behind: electron barrier 0.83 eV, hole barrier 4.85 eV, dipole +2.52 eV and work of separation 1.94 J/m², with a bare ionisation energy of 6.09 eV for Y₂O₃ and Ho–O nearest across (its joined cell's furthest atom, of Ho, moved 1.18 Å; less sure, for a field in a slab and a slab that may have changed form)", "another pair of endings ties with the first, in this ranking or in the potential's alone, so its values could have come first"], "bonding": "shortest distance across 2.14 Å (Ho–O, the film's atom first); contacts within 1.17 times their covalent radii and 0.7 Å of both atoms' shortest: Ho–O 7.6 per nm² at 2.14–2.27 Å, Mg–Y 5.0 per nm² at 3.10–3.30 Å", "structure": {"cell_A": [[9.167, 0.0, 0.0], [-3.056, 8.643, 0.0], [0.0, 0.0, 44.8]], "symbols": "O Y O O Y Y O O Y O Y O O O Y Y O O O Y O Y O O Y Y O O Y O Y O O O Y Y O O O Y O Y O O Y Y O O Y O Y O O O Y Y O O O Y O Y O O Y Y O O Y O Y O O O Y Y O O O Y O Y O O Y Y O O Y O Y O O O Y Y O O O Y Ho Mg Ho Mg Ho Mg Ho Mg Ho Mg Ho Mg Ho Mg Ho Mg Ho Mg Ho Mg Ho Mg Ho Mg Ho Mg Ho Mg Ho Mg Ho Mg Ho Mg Ho Mg Ho Mg Ho Mg", "substrate_atoms": 100, "positions_from_the_learned_potential_A": [[0.86, 4.26, 7.04], [4.31, 0.22, 7.23], [3.83, 2.34, 7.11], [6.65, 5.92, 7.26], [1.54, 2.23, 7.41], [4.61, 6.53, 7.44], [2.45, 6.98, 7.3], [-0.66, 1.96, 7.61], [-1.24, 4.17, 7.58], [2.27, 0.02, 7.65], [1.72, 5.35, 8.75], [5.25, 7.83, 8.99], [5.25, 0.82, 9.05], [4.04, 5.23, 9.03], [4.41, 3.0, 9.14], [-1.72, 7.27, 9.06], [6.6, 3.38, 9.28], [2.09, 3.11, 9.33], [-0.47, 5.4, 9.28], [7.48, 1.26, 9.39], [-0.73, 8.54, 10.7], [4.38, 6.63, 10.82], [2.06, 6.44, 10.77], [-0.46, 2.31, 10.96], [-1.51, 4.33, 11.04], [4.58, 0.0, 11.05], [6.59, 6.34, 11.1], [4.05, 2.21, 11.27], [1.74, 2.03, 11.27], [6.85, 0.08, 11.36], [-1.33, 7.42, 12.66], [6.58, 3.24, 12.74], [4.05, 5.59, 12.75], [-0.47, 5.26, 12.82], [1.73, 5.68, 12.9], [7.84, 1.36, 12.9], [2.06, 3.47, 12.98], [0.86, 7.84, 13.06], [0.86, 0.81, 13.06], [4.38, 3.38, 13.14], [3.92, 8.64, 14.45], [7.44, 4.46, 14.53], [-2.33, 6.71, 14.53], [3.78, 1.84, 14.69], [4.58, 6.48, 14.77], [1.53, 2.16, 14.77], [-0.73, 2.48, 14.85], [2.33, 6.25, 15.01], [1.73, 8.5, 15.02], [5.25, 4.33, 15.09], [7.84, 0.94, 16.4], [2.19, 3.52, 16.48], [-0.86, 5.12, 16.49], [0.99, 0.85, 16.56], [-1.73, 7.28, 16.64], [4.38, 2.96, 16.64], [0.47, 7.7, 16.73], [5.12, 7.38, 16.8], [5.64, 1.08, 16.81], [1.33, 5.54, 16.89], [5.38, 4.23, 18.2], [1.33, 2.3, 18.27], [8.17, 2.12, 18.28], [2.58, 6.62, 18.43], [4.58, 0.0, 18.51], [-1.53, 4.32, 18.51], [3.53, 2.02, 18.6], [-2.06, 6.52, 18.75], [4.78, 6.34, 18.76], [0.73, 4.41, 18.83], [4.77, 3.1, 20.12], [0.49, 7.56, 20.27], [1.0, 1.25, 20.25], [5.63, 0.93, 20.35], [7.83, 1.35, 20.33], [1.72, 5.68, 20.37], [5.11, 7.78, 20.5], [6.96, 3.51, 20.55], [3.9, 5.11, 20.59], [-1.73, 7.7, 20.58], [0.87, 4.32, 21.99], [4.4, 0.12, 22.05], [3.8, 2.38, 22.06], [6.83, 6.19, 22.19], [1.54, 2.16, 22.24], [4.56, 6.46, 22.26], [2.33, 6.8, 22.4], [8.46, 1.9, 22.46], [-1.33, 4.18, 22.46], [2.21, 0.02, 22.59], [1.68, 5.26, 23.91], [5.23, 7.71, 24.1], [5.19, 0.8, 24.19], [3.99, 5.2, 24.09], [4.43, 3.03, 24.11], [-1.7, 7.32, 24.02], [6.67, 3.35, 24.18], [2.07, 3.02, 24.33], [-0.57, 5.4, 24.28], [7.41, 1.14, 24.2], [-1.47, 4.41, 37.59], [-1.47, 7.65, 37.76], [0.06, 6.57, 35.07], [6.17, 5.49, 34.97], [-1.47, 4.41, 32.33], [-1.47, 7.65, 32.33], [0.05, 6.58, 29.76], [6.15, 5.49, 29.17], [7.64, 4.31, 25.98], [-1.53, 7.66, 27.21], [1.58, 2.24, 37.59], [1.58, 5.49, 37.76], [3.11, 4.41, 35.07], [0.06, 3.33, 34.97], [1.59, 2.25, 32.33], [1.59, 5.49, 32.33], [3.08, 4.41, 29.74], [0.03, 3.34, 29.25], [1.62, 2.3, 26.32], [1.56, 5.59, 27.21], [4.64, 6.57, 37.59], [7.69, 1.17, 37.76], [0.06, 0.08, 35.07], [3.12, 7.65, 34.97], [4.64, 6.57, 32.33], [7.7, 1.17, 32.33], [0.09, 0.09, 29.81], [3.15, 7.64, 29.23], [4.54, 6.45, 25.85], [7.79, 1.12, 27.29], [4.64, 0.08, 37.59], [4.64, 3.33, 37.76], [6.17, 2.24, 35.07], [3.12, 1.17, 34.97], [4.64, 0.08, 32.33], [4.64, 3.33, 32.33], [6.19, 2.23, 29.77], [3.13, 1.17, 29.3], [4.64, 0.12, 26.24], [4.64, 3.27, 27.32]], "relaxed_positions_A": [[0.86, 4.26, 7.04], [4.31, 0.22, 7.23], [3.83, 2.34, 7.11], [6.65, 5.92, 7.26], [1.54, 2.23, 7.41], [4.61, 6.53, 7.44], [2.45, 6.98, 7.3], [-0.66, 1.96, 7.61], [-1.24, 4.17, 7.58], [2.27, 0.02, 7.65], [1.72, 5.35, 8.75], [5.25, 7.83, 8.99], [5.25, 0.82, 9.05], [4.04, 5.23, 9.03], [4.41, 3.0, 9.14], [-1.72, 7.27, 9.06], [6.6, 3.38, 9.28], [2.09, 3.11, 9.33], [-0.47, 5.4, 9.28], [7.48, 1.26, 9.39], [-0.73, 8.54, 10.7], [4.38, 6.63, 10.82], [2.06, 6.44, 10.77], [-0.46, 2.31, 10.96], [-1.51, 4.33, 11.04], [4.58, 0.0, 11.05], [6.59, 6.34, 11.1], [4.05, 2.21, 11.27], [1.74, 2.03, 11.27], [6.85, 0.08, 11.36], [-1.33, 7.42, 12.66], [6.58, 3.24, 12.74], [4.05, 5.59, 12.75], [-0.47, 5.26, 12.82], [1.73, 5.68, 12.9], [7.84, 1.36, 12.9], [2.06, 3.47, 12.98], [0.86, 7.84, 13.06], [0.86, 0.81, 13.06], [4.38, 3.38, 13.14], [3.92, 8.64, 14.45], [7.44, 4.46, 14.53], [-2.33, 6.71, 14.53], [3.78, 1.84, 14.69], [4.58, 6.48, 14.77], [1.53, 2.16, 14.77], [-0.73, 2.48, 14.85], [2.33, 6.25, 15.01], [1.73, 8.5, 15.02], [5.25, 4.33, 15.09], [7.84, 0.94, 16.4], [2.19, 3.52, 16.48], [-0.86, 5.12, 16.49], [0.99, 0.85, 16.56], [-1.73, 7.28, 16.64], [4.38, 2.96, 16.64], [0.47, 7.7, 16.73], [5.12, 7.38, 16.8], [5.64, 1.08, 16.81], [1.33, 5.54, 16.89], [5.38, 4.23, 18.2], [1.33, 2.3, 18.27], [8.17, 2.12, 18.28], [2.58, 6.62, 18.43], [4.58, 0.0, 18.51], [-1.53, 4.32, 18.51], [3.53, 2.02, 18.6], [-2.06, 6.52, 18.75], [4.78, 6.34, 18.76], [0.73, 4.41, 18.83], [4.78, 3.09, 20.15], [0.48, 7.57, 20.24], [1.01, 1.26, 20.23], [5.63, 0.93, 20.33], [7.84, 1.34, 20.36], [1.72, 5.69, 20.39], [5.11, 7.78, 20.46], [6.97, 3.51, 20.52], [3.9, 5.12, 20.55], [-1.73, 7.71, 20.6], [0.88, 4.31, 21.97], [4.39, 0.14, 22.07], [3.8, 2.38, 22.05], [6.83, 6.18, 22.15], [1.55, 2.16, 22.28], [4.56, 6.46, 22.26], [2.31, 6.8, 22.35], [8.46, 1.89, 22.45], [-1.33, 4.17, 22.46], [2.2, -0.0, 22.57], [1.67, 5.25, 23.92], [5.23, 7.69, 24.05], [5.16, 0.81, 24.18], [3.96, 5.22, 24.05], [4.45, 3.06, 24.12], [-1.71, 7.3, 24.04], [6.68, 3.32, 24.14], [2.08, 3.03, 24.32], [-0.58, 5.38, 24.25], [7.4, 1.12, 24.19], [-1.43, 4.48, 37.56], [-1.43, 7.73, 37.72], [0.1, 6.64, 35.03], [6.21, 5.57, 34.94], [-1.43, 4.48, 32.29], [-1.43, 7.72, 32.29], [0.08, 6.64, 29.77], [6.17, 5.54, 29.14], [7.63, 4.31, 25.94], [-1.51, 7.7, 27.19], [1.62, 2.32, 37.56], [1.62, 5.57, 37.72], [3.15, 4.48, 35.03], [0.1, 3.41, 34.94], [1.63, 2.32, 32.29], [1.63, 5.56, 32.29], [3.11, 4.47, 29.75], [0.04, 3.39, 29.2], [1.63, 2.33, 26.29], [1.56, 5.62, 27.2], [4.68, 6.64, 37.56], [7.74, 1.24, 37.72], [0.1, 0.16, 35.03], [3.16, 7.73, 34.94], [4.69, 6.64, 32.29], [7.74, 1.24, 32.29], [0.13, 0.15, 29.82], [3.17, 7.68, 29.19], [4.54, 6.46, 25.82], [7.79, 1.14, 27.27], [4.68, 0.16, 37.56], [4.68, 3.4, 37.72], [6.21, 2.32, 35.03], [3.16, 1.24, 34.94], [4.69, 0.16, 32.29], [4.69, 3.4, 32.29], [6.22, 2.3, 29.78], [3.16, 1.22, 29.27], [4.64, 0.15, 26.21], [4.65, 3.31, 27.3]], "largest_force_eV_per_A": 0.044}, "notes_on_the_results": {"warnings": ["In the joined cell, through much of the slab of HoMg, some distances between neighbours have changed by about 0.4 Å beyond any strain, so it may no longer have the structure that is named."]}, "run_times": ["structure search with the learned potential PET-MAD and D3 (140 atoms): 229 s on 16 vCPUs (AMD EPYC).", "r²SCAN+rVV10 potentials and edges of a bulk crystal in our DFT code (40 atoms): 9 s on 16 vCPUs (AMD EPYC).", "HSE06 band edges of a bulk crystal in our DFT code (40 atoms): 12 s on 60 vCPUs (AMD EPYC).", "r²SCAN+rVV10 relaxation of a slab in our DFT code, 5 runs (40 to 140 atoms): 56 to 310 s each on 16 vCPUs (Intel Xeon).", "r²SCAN+rVV10 single point of a slab in our DFT code, 5 runs (40 to 140 atoms): 123 to 701 s each on 16 vCPUs (Intel Xeon)."]}